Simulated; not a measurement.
{"formula": "Cs3NaGe4", "space_group": "Cmcm", "property": "orbital make-up of the electronic states", "method": {"name": "r²SCAN, with Löwdin's projections of the states", "program": "our DFT code", "known_error": "In our tests on 61 crystals, our DFT code and VASP agreed within 0.05 eV on a centre and 1 point on a share nine times in ten, but another choice of orbitals often changes a share by 10 to 60% of itself, and typically moves a centre by 0.1 eV, or by 0.3 for an early metal's d and 0.7 for a metal's p."}, "notes": ["Our DFT code projects the states on free atoms' orbitals, made orthogonal by Löwdin's method, and our own script averages over energy, so counts and shares are approximate.", "A shell's centre is the mean energy of the middle 80% of its filled states, over all its element's atoms, and its marks are the means around their 10% and 90% points. Its count includes its share of the bonds, so a formally empty shell has one too.", "Energies are from the valence-band top, and states are counted down to −17 eV. A shell may have gaps between its marks, so its centre is a mean and needn't be a level. Weight in a distant band can pull a mark far out, and the centre too.", "The shares of the highest filled and the lowest empty state are means over any states that are degenerate with them. Those within 0.3 eV can differ, since a flatter band nearby can outweigh that state.", "The empty d shell of Cs isn't projected on, so the other atoms' shares take in part of that weight.", "These states are calculated without spin–orbit coupling, which would split Cs 5p.", "The remaining notes are on the crystal's structure and ground state.", "The gap in r²SCAN is typically 20 to 30% too narrow, by our tests."], "caution": "Some of these results are doubtful; see the notes after them.", "structure": {"cell": {"a": 6.945, "b": 16.173, "c": 10.295}, "sites": [["Cs", "4c", 0, 0.2381, 0.25], ["Cs", "8f", 0, 0.3871, 0.554], ["Na", "4a", 0, 0, 0], ["Ge", "8f", 0, 0.166, 0.6274], ["Ge", "8g", 0.191, 0.9461, 0.25]], "relaxed_in": "r²SCAN", "starting_structure": "a guess, made by putting other elements into another crystal's structure, and relaxing or resizing it with learned potentials"}, "values": {"filled_shells": {"Cs 5p": {"electrons_per_atom": 5.9, "centre_eV": -9.75, "lower_mark_eV": -10.2, "upper_mark_eV": -9.4}, "Ge 4s": {"electrons_per_atom": 1.6, "centre_eV": -6.84, "lower_mark_eV": -11.0, "upper_mark_eV": -3.4}, "Ge 4p": {"electrons_per_atom": 3.0, "centre_eV": -1.44, "lower_mark_eV": -7.1, "upper_mark_eV": -0.2}}, "shares_within_0.3_eV_of_the_valence_band_top_percent": {"Ge 4p": 92, "Ge 4s": 1, "the rest": 6}, "shares_within_0.3_eV_of_the_conduction_band_bottom_percent": {"Ge 4p": 59, "the rest": 41}, "shares_of_the_highest_filled_state_percent": {"Ge 4p": 93, "Ge 4s": 2, "the rest": 5}, "shares_of_the_lowest_empty_state_percent": {"Ge 4p": 59, "the rest": 41}}, "ground_state": {"method": "r²SCAN", "program": "our DFT code", "energy_above_hull_meV_per_atom": 0, "magnetic_order": "none"}, "notes_on_the_results": {"notes": ["The highest energy at which Cs 5p holds most of the states is −9.25 eV, and the next band begins 2.80 eV above that.", "The rest of the states lies in shells that aren't named, such as most elements' outer s, or in no orbital, as between the atoms. At the conduction-band bottom it is so large that the named shells are a poor description. Most metals' empty p shells aren't projected on, so their neighbours' counts and shares take in part of that weight."]}, "run_times": {"this_property": ["Our DFT code, r²SCAN single point with density of states (16 atoms, 48 k-points, 486-point k-mesh for the density of states): 78 s on 16 vCPUs (Intel Xeon)."]}}